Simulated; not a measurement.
{"formula": "Na3InBr6", "space_group": "P-31c", "property": "orbital make-up of the electronic states", "method": {"name": "r²SCAN+rVV10, with Löwdin's projections of the states", "program": "our DFT code", "known_error": "In our tests on 61 crystals, our DFT code and VASP agreed within 0.05 eV on a centre and 1 point on a share nine times in ten, but another choice of orbitals often changes a share by 10 to 60% of itself, and typically moves a centre by 0.1 eV, or by 0.3 for an early metal's d and 0.7 for a metal's p."}, "notes": ["Our DFT code projects the states on free atoms' orbitals, made orthogonal by Löwdin's method, and our own script averages over energy, so counts and shares are approximate.", "A shell's centre is the mean energy of the middle 80% of its filled states, over all its element's atoms, and its marks are the means around their 10% and 90% points. Its count includes its share of the bonds, so a formally empty shell has one too.", "Energies are from the valence-band top, and states are counted down to −17 eV. A shell may have gaps between its marks, so its centre is a mean and needn't be a level. Weight in a distant band can pull a mark far out, and the centre too.", "The shares of the highest filled and the lowest empty state are means over any states that are degenerate with them. Those within 0.3 eV can differ, since a flatter band nearby can outweigh that state.", "The rest of the states lies in shells that aren't named, such as most elements' outer s, or in no orbital, as between the atoms. Most metals' empty p shells aren't projected on, so their neighbours' counts and shares take in part of that weight.", "These states are calculated without spin–orbit coupling, which would split Br 4p and In 5p.", "The remaining notes are on the crystal's structure and ground state.", "The gap of a halide in r²SCAN+rVV10 is typically 25 to 35% too narrow, by our tests."], "structure": {"cell": {"a": 7.217, "c": 13.009}, "sites": [["Na", "2a", 0, 0, 0.25], ["Na", "4f", "1/3", "2/3", 0.5348], ["In", "2c", "1/3", "2/3", 0.25], ["Br", "12i", 0.0421, 0.3575, 0.1271]], "relaxed_in": "r²SCAN+rVV10", "starting_structure": "a guess, made by putting other elements into another crystal's structure, and relaxing or resizing it with learned potentials"}, "values": {"filled_shells": {"In 5s": {"electrons_per_atom": 0.9, "centre_eV": -5.08, "lower_mark_eV": -12.6, "upper_mark_eV": -4.3}, "In 5p": {"electrons_per_atom": 1.5, "centre_eV": null, "lower_mark_eV": null, "upper_mark_eV": -1.9}, "Br 4p": {"electrons_per_atom": 5.5, "centre_eV": -0.9, "lower_mark_eV": -2.4, "upper_mark_eV": -0.1}}, "shares_within_0.3_eV_of_the_valence_band_top_percent": {"Br 4p": 99, "the rest": 1}, "shares_within_0.3_eV_of_the_conduction_band_bottom_percent": {"In 5s": 44, "Br 4p": 38, "the rest": 17}, "shares_of_the_highest_filled_state_percent": {"Br 4p": 99}, "shares_of_the_lowest_empty_state_percent": {"In 5s": 40, "Br 4p": 32, "the rest": 28}}, "ground_state": {"method": "r²SCAN+rVV10", "program": "our DFT code", "energy_above_hull_meV_per_atom": 11, "magnetic_order": "none"}, "notes_on_the_results": {"notes": ["Part of In 5p lies far down, among the s bands, which pull its lower mark down to −13.3 eV, and can pull its centre too, which comes out at −5.72 eV, so neither is given as a value."]}, "run_times": {"this_property": ["Our DFT code, r²SCAN+rVV10 single point with density of states (20 atoms, 48 k-points, 405-point k-mesh for the density of states): 55 s on 16 vCPUs (Intel Xeon)."]}}